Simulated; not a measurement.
{"material": "amorphous Si₆₄Al₃₆ oxynitride with 13% N", "family": "silicate, aluminate and oxynitride glasses", "design": {"Al": 36, "Mg": 0, "Sr": 0, "La": 0, "Y": 0, "Sc": 0, "Ta": 0, "Ti": 0, "nitrogen": 13}, "nominal_atomic_percent": {"Si": 23.63, "Al": 13.29, "O": 54.88, "N": 8.2}, "method": "One small cell of this glass, which a learned potential quenched from the melt. r²SCAN in the DFT code relaxed the atoms without spin, in a cell whose volume the potential had set, and HSE06 was run on the result. A gap lies between a cell's highest filled and lowest empty levels at Γ, so tail and defect states count. The formation energy is from the elements' crystals and O₂ and N₂ molecules, with no correction. The quench is many orders of magnitude faster than any real melt's, and the glass has no hydrogen or pores, so a deposited film may be denser or lighter. This composition may crystallise, unmix or lose nitrogen when it is really melted.", "check_against_measurements": "None of these values has been checked against measurements.", "atoms_in_the_cell": {"Al": 11, "N": 7, "O": 44, "Si": 19}, "shows_crystalline_order": false, "formation_energy_ev_per_atom": -2.679, "r2scan_gap_ev": 4.308, "hse06_gap_ev": 5.3, "relaxation": {"converged": true, "steps": 6, "energy_change_ev": -0.081, "largest_force_left_ev_per_angstrom": 0.033}, "structure_from_the_learned_potential": {"cubic_cell_side_angstrom": 10.234, "positions_angstrom": {"Al": [[5.927, 2.026, 4.134], [4.58, 6.457, 3.845], [6.022, 2.378, 9.781], [8.018, 2.415, 6.081], [3.476, 2.059, 9.555], [3.873, 3.919, 5.676], [2.975, 1.477, 4.709], [3.17, 6.528, 7.513], [4.157, 8.294, 2.129], [10.176, 0.111, 4.954], [4.887, 1.236, 6.811]], "N": [[6.651, 1.426, 2.561], [7.572, 1.52, 10.169], [0.206, 3.53, 9.922], [4.381, 7.57, 6.559], [6.46, 6.263, 7.934], [6.002, 6.172, 4.984], [1.407, 3.878, 1.87]], "O": [[1.097, 8.909, 10.052], [7.278, 6.433, 0.356], [4.955, 1.658, 8.516], [7.188, 8.264, 6.344], [7.832, 0.085, 7.815], [2.846, 3.667, 9.756], [0.269, 4.099, 7.124], [9.868, 8.997, 6.627], [2.834, 3.228, 4.228], [8.509, 7.858, 8.612], [7.153, 5.149, 2.817], [9.091, 1.275, 5.502], [10.018, 0.672, 9.046], [5.426, 3.722, 4.324], [1.716, 7.436, 7.858], [3.987, 5.851, 8.855], [7.843, 3.943, 5.229], [2.54, 5.173, 6.319], [2.65, 7.854, 1.562], [8.792, 5.245, 8.761], [6.352, 1.661, 5.839], [8.57, 2.628, 7.925], [4.068, 8.207, 3.957], [4.669, 1.945, 0.744], [1.058, 1.191, 1.023], [3.615, 2.254, 6.204], [10.187, 7.676, 1.71], [5.969, 4.057, 9.468], [4.871, 9.702, 1.528], [8.685, 9.959, 1.578], [5.309, 6.881, 2.195], [4.103, 10.167, 5.83], [0.764, 4.627, 4.424], [1.506, 0.688, 4.65], [9.624, 9.113, 3.891], [1.993, 8.477, 5.546], [1.404, 6.092, 0.112], [4.979, 4.316, 6.971], [2.436, 0.769, 9.134], [3.144, 5.553, 3.46], [0.177, 6.518, 6.028], [7.767, 7.723, 2.593], [9.177, 2.334, 1.977], [4.357, 1.265, 3.485]], "Si": [[1.291, 7.606, 0.785], [8.333, 8.846, 7.33], [5.308, 5.041, 8.378], [6.928, 6.522, 1.939], [8.023, 1.221, 1.576], [3.628, 8.656, 5.514], [9.614, 3.906, 8.486], [0.882, 7.873, 6.571], [0.899, 5.064, 5.973], [6.747, 4.782, 4.391], [9.107, 8.643, 2.466], [6.038, 7.064, 6.456], [1.622, 4.476, 0.223], [7.749, 6.455, 9.017], [0.334, 2.661, 1.218], [8.514, 1.151, 8.832], [2.025, 4.364, 3.391], [5.099, 0.963, 2.009], [1.119, 0.266, 9.885]]}}, "structure_relaxed_by_dft": {"cubic_cell_side_angstrom": 10.234, "positions_angstrom": {"Al": [[5.932, 2.031, 4.13], [4.567, 6.467, 3.853], [6.034, 2.384, 9.783], [8.044, 2.415, 6.06], [3.476, 2.056, 9.553], [3.861, 3.921, 5.694], [2.971, 1.498, 4.673], [3.164, 6.542, 7.547], [4.151, 8.308, 2.129], [10.199, 0.15, 4.848], [4.884, 1.237, 6.798]], "N": [[6.669, 1.414, 2.562], [7.586, 1.521, 10.167], [0.203, 3.532, 9.936], [4.367, 7.552, 6.553], [6.45, 6.243, 7.922], [6.002, 6.176, 4.982], [1.409, 3.883, 1.879]], "O": [[1.092, 8.917, 10.085], [7.265, 6.433, 0.357], [4.967, 1.663, 8.509], [7.174, 8.271, 6.358], [7.856, 0.069, 7.823], [2.837, 3.658, 9.764], [0.27, 4.118, 7.143], [9.867, 8.985, 6.655], [2.839, 3.249, 4.225], [8.498, 7.831, 8.62], [7.148, 5.144, 2.811], [9.125, 1.305, 5.437], [10.038, 0.682, 9.059], [5.429, 3.729, 4.314], [1.705, 7.436, 7.87], [3.994, 5.854, 8.869], [7.85, 3.938, 5.212], [2.536, 5.181, 6.334], [2.634, 7.845, 1.594], [8.762, 5.218, 8.771], [6.365, 1.665, 5.838], [8.582, 2.612, 7.915], [4.057, 8.218, 3.958], [4.683, 1.955, 0.744], [1.08, 1.212, 1.029], [3.605, 2.241, 6.183], [10.173, 7.642, 1.716], [5.967, 4.058, 9.468], [4.852, 9.719, 1.516], [8.712, 9.954, 1.578], [5.298, 6.883, 2.197], [4.118, 10.16, 5.822], [0.755, 4.616, 4.442], [1.521, 0.7, 4.483], [9.613, 9.099, 3.883], [1.987, 8.497, 5.564], [1.414, 6.086, 0.125], [4.961, 4.284, 6.988], [2.456, 0.749, 9.138], [3.115, 5.583, 3.482], [0.173, 6.525, 6.024], [7.742, 7.737, 2.588], [9.185, 2.319, 2.003], [4.37, 1.28, 3.476]], "Si": [[1.283, 7.602, 0.802], [8.336, 8.818, 7.339], [5.292, 5.032, 8.375], [6.919, 6.519, 1.941], [8.043, 1.209, 1.577], [3.624, 8.654, 5.52], [9.616, 3.903, 8.498], [0.876, 7.875, 6.581], [0.899, 5.077, 5.981], [6.746, 4.78, 4.391], [9.1, 8.623, 2.461], [6.029, 7.059, 6.459], [1.624, 4.473, 0.232], [7.724, 6.435, 9.015], [0.33, 2.666, 1.236], [8.534, 1.142, 8.834], [2.013, 4.379, 3.404], [5.11, 0.967, 2.008], [1.136, 0.276, 9.908]]}}, "run_times": ["a learned potential's quench at 7 K/ps in LAMMPS, 4 melts to a run, 4 runs (398 to 401 atoms): 4,184 to 5,324 s each on 4 vCPUs (AMD EPYC).", "a learned potential's quench of 6 small cells in LAMMPS (81 atoms): 309 s on 4 vCPUs (AMD EPYC).", "r²SCAN relaxation, 6 runs (79 to 81 atoms): 14 to 48 s each on 16 vCPUs (AMD EPYC, Intel Xeon).", "r²SCAN single point, 6 runs (79 to 81 atoms): 6 to 17 s each on 16 vCPUs (AMD EPYC, Intel Xeon).", "HSE06 single point, 6 runs (79 to 81 atoms): 16 to 50 s each on 16 vCPUs (AMD EPYC, Intel Xeon)."]}